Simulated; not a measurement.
{"series": "The size of an interstitial C in crystals with a gap, at the charge -1", "what_changes": "the host", "about": "These values are gathered from the members' own records, and the series may have further members that aren't given here. A pair of members is compared in the methods that have both. The methods disagree on it if two put it in opposite orders, each by more than any stated margin, and it's otherwise too close to tell if one is within that margin. Signs are counted likewise. A percentage is null where the mean size is within the margin. Agreement between methods doesn't show that they're right.", "quantities": [{"quantity": "the relaxation volume with the Fermi level tied to the valence band's edge, in Å³", "methods_and_checks": ["Plane-wave PAW DFT, from supercells' stresses, with each method on its own lattice. Against measurements, and as a share of their mean size, HSE06 missed the volumes of 12 dopants in Si, Ge, GaAs and diamond by 20% on average, the pressure shifts of 16 levels in Si, Ge, GaAs and InP by 19%, and the traceless dipoles of 6 defects in Si and diamond by 26%, with every clear sign right. Most of those levels' shifts are largely the band's own. No other host was checked, and so no oxide or nitride."], "members": [{"member": "SiGe ordered as zinc blende", "HSE06": 8.3, "DD-r²SCAN": 8.8, "r²SCAN": 8.7}, {"member": "diamond", "HSE06": 10.7, "DD-r²SCAN": 10.9, "r²SCAN": 11.1}, {"member": "silicon", "HSE06": 6.0, "DD-r²SCAN": 6.2, "r²SCAN": 6.0}, {"member": "α-Al2O3", "note": "The search had doubts of its own about this state, such as a rearranged host or a poor fit to a point charge.", "HSE06": 12.9, "DD-r²SCAN": 12.1, "r²SCAN": 12.8}, {"member": "α-quartz", "note": "At the charge -1 the added C has taken a site of O, and the atom between the sites is the O that it ousted. This volume may depend on the supercell."}, {"member": "β-Si3N4", "note": "At the charge -1 the added C has taken a site of N, and the atom between the sites is the N that it ousted."}]}]}